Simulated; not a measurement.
{"formula": "Cs3GdP2S8", "space_group": "P2_1", "property": "magnetic ordering temperature, exchange couplings and magnons", "method": {"name": "r²SCAN+rVV10 fit to collinear orders' energies, with a classical Monte Carlo", "program": "The DFT code and UppASD 6.0.2", "known_error": "Our tests had too few crystals with such spins to give its error."}, "notes": ["These values belong to the calculated collinear order, which may well not be the real one, and another order would have others.", "The couplings are from the energies of collinear orders, with the relaxed crystal held. 12 runs were made, in cells of up to 56 atoms. The k-meshes have 6 to 12 points.", "The model leaves out anisotropy, which can hold a collinear order against a small gain.", "The Curie–Weiss temperature is much rougher than an ordering temperature, and can have the wrong sign where couplings compete.", "A coupling's neighbours are the number of such pairs that an atom of its first site has, on average.", "With the same couplings, quantum spins S would have mean-field and Curie–Weiss temperatures (S + 1)/S times as large as these classical ones.", "The model leaves out the spins' dipolar energy, which matters where they order at a few kelvin.", "The remaining notes are on the crystal's structure and ground state.", "The gap in r²SCAN+rVV10 is typically 20 to 30% too narrow, by our tests.", "r²SCAN+rVV10 can choose the wrong magnetic order, or give one to a crystal that really has none."], "caution": "Some of these results are doubtful; see the notes after them.", "structure": {"cell": {"a": 9.815, "b": 6.88, "c": 11.68, "beta": 90.17}, "sites": [["Cs", "2a", 0.0984, 0.0001, 0.3417], ["Cs", "2a", 0.1262, 0.5, 0.0799], ["Cs", "2a", 0.3477, 0.504, 0.5535], ["Gd", "2a", 0.3949, 0.9828, 0.8518], ["P", "2a", 0.1433, 0.0037, 0.6882], ["P", "2a", 0.4091, 0.0239, 0.1539], ["S", "2a", 0.0411, 0.5057, 0.387], ["S", "2a", 0.1671, 0.7587, 0.7887], ["S", "2a", 0.173, 0.2397, 0.7936], ["S", "2a", 0.2375, 0.003, 0.055], ["S", "2a", 0.3107, 0.0023, 0.5848], ["S", "2a", 0.4008, 0.26, 0.2605], ["S", "2a", 0.4354, 0.5834, 0.9581], ["S", "2a", 0.4325, 0.777, 0.2487]], "relaxed_in": "r²SCAN+rVV10", "starting_structure": "a guess, made by putting other elements into another crystal's structure, and relaxing or resizing it with learned potentials"}, "values": {"curie_temperature_K": null, "mean_field_temperature_K": null, "curie_weiss_temperature_K": -0.5, "model_keeps_the_order": false, "magnon_bandwidth_meV": null, "mean_spins_with_what_they_induce_μB": {"Gd": 7.0}, "chief_couplings": [{"pair": "Gd–Gd", "distance_Å": 5.29, "neighbours": 2, "J_meV": -0.02}, {"pair": "Gd–Gd", "distance_Å": 6.88, "neighbours": 2, "J_meV": -0.05}, {"pair": "Gd–Gd", "distance_Å": 9.17, "neighbours": 2, "J_meV": 0.0}]}, "ground_state": {"method": "r²SCAN+rVV10", "program": "dft", "energy_above_hull_meV_per_atom": 0, "magnetic_order": "ferromagnetic", "kind_of_order_is_decided_in_this_method": false}, "notes_on_the_results": {"notes": ["They are fitted to E = −Σ J e·e over pairs of unit vectors, so a positive J favours parallel spins. There are 4 couplings, out to 9.2 Å, which take in those of longer bonds. Of the couplings, 1 is too small to tell from none, and taken as none. The fit misses the energies by 0.00 meV per spin, where those energies span 0.11 meV per spin. One of the orders lies 0.11 meV per spin below the calculated order.", "All of one atom's couplings add up to: Gd −0.13 meV.", "Cooled in UppASD, the model ends in a spiral or canted state, 0.11 meV per spin below this order. In that state the Gd–Gd pairs at 5.29 Å that are parallel in this order have a mean cosine of −0.09, and the Gd–Gd pairs at 6.88 Å that are parallel in this order have a mean cosine of −0.98.", "In a classical Monte Carlo (UppASD) the cooled state orders at 0.03 K, against 0.36 K in mean field. Since that state isn't the collinear order that was calculated, neither of its temperatures is given as a value. Its couplings of over a twentieth of the strongest join the spins only into chains. The Monte Carlo's figure then rests on what little holds the order together, and on the shape of the sample that was simulated, so it isn't given as a value. Whether and where the real crystal orders would also depend on quantum fluctuations and on the anisotropy, which is left out.", "The remaining notes are on the crystal's structure and ground state.", "The magnetic order is undecided, since the lowest states are too close to rank with confidence.", "The gap depends on the order: in r²SCAN+rVV10 and on the same k-points, another state, with opposed spins and no net moment, has a gap that is 0.08 eV wider."]}, "run_times": {"this_property": ["r²SCAN+rVV10 single point, 12 runs (spin-polarised): from 10 s (28 atoms, 12 k-points) to 38 s (56 atoms, 6 k-points) on 16 vCPUs, summing to 4.2 min.", "UppASD, classical Heisenberg Monte Carlo temperature scan with the model's ground state (2 spins and 6 couplings per cell, supercells of some thousands of spins): 43 s on 16 vCPUs (AMD EPYC).", "Together these used 78 vCPU-minutes."]}}